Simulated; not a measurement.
{"series": "Wet etching by OH⁻, with 3 further water molecules: Si(OH)–NHSiH₃, with NHSiH₃ or OSiH₃ on the centre", "what_changes": "the number of OSiH₃ groups on the centre", "about": "These values are gathered from the members' own records, and the series may have further members that aren't given here. A pair of members is compared in the methods that have both. The methods disagree on it if two put it in opposite orders, each by more than any stated margin, and it's otherwise too close to tell if one is within that margin. Signs are counted likewise. A percentage is null where the mean size is within the margin. Agreement between methods doesn't show that they're right.", "quantities": [{"quantity": "the free-energy barrier at 25 °C, in kJ/mol, as the largest rise from the separate reactants, their complex or an intermediate", "methods_and_checks": ["Each cluster is a free molecule, whose name gives the bond that breaks after a dash, or as atoms 1 and 2 of its SMILES, and one step's rate isn't a film's etch rate. The functionals' values are def2-TZVPD single points by PySCF 2.15.1, in SMD water unless another continuum is named, on B3LYP-D4's structures, which a learned potential proposed, and with B3LYP-D4's vibrations. Any CCSD(T) is Psi4 1.11's DLPNO, with MP2's correction to the basis limit and ωB97M-V's solvation. The separate reactants are the cluster alone, and the etchant with its waters, each at 1 mol/L but for water, which is pure. Every method's barrier is along the path whose top is the lowest found by ωB97M-V, though it may start from a minimum beside that path, and every method's highest free energy is on that same path, which needn't be the lowest by the other methods. These calculations missed their check against measurements. ωB97M-V's barriers are 13 kJ/mol (17%) off on average for molecules in water, and order 49 of 53 clearly different pairs rightly, but its differences are about as far off as the measured ones are large. Against films' etch rates it's 27 kJ/mol (30%) off for Si, Ge and their compounds, and 44 (54%) too low for metals' oxides. It orders only 24 of 35 clear pairs of films rightly, and wrongly makes nitride faster than silica in dilute HF, and Ge slower than Si in H₂O₂.", "Water's own path also runs in such a bath, so a barrier above water's doesn't mean that this etchant slows the step."], "members": [{"member": "Si(NHSiH₃)₂(OH)–NHSiH₃", "note": "Associative.", "ωB97M-V": 58.7, "PBE0-D3(BJ)": 64.0, "r²SCAN-D4": 56.0, "LC-ωPBE-D3(BJ)": 62.2, "CCSD(T)": 62.3, "ωB97M-V in C-PCM": 59.5}, {"member": "Si(NHSiH₃)(OSiH₃)(OH)–NHSiH₃", "note": "Associative.", "ωB97M-V": 39.8, "PBE0-D3(BJ)": 45.7, "r²SCAN-D4": 39.6, "LC-ωPBE-D3(BJ)": 47.0, "ωB97M-V in C-PCM": 37.0}, {"member": "Si(OSiH₃)₂(OH)–NHSiH₃", "note": "Associative.", "ωB97M-V": 46.8, "PBE0-D3(BJ)": 50.6, "r²SCAN-D4": 44.2, "LC-ωPBE-D3(BJ)": 48.0, "ωB97M-V in C-PCM": 43.6}], "agreement": {"margin": 4.0, "all methods": {"on_each_member's_sign": {"agree": 3, "disagree": 0}, "on_each_pair's_order": {"agree": 2, "disagree": 0, "too_close_to_tell": 1}}, "PBE0-D3(BJ) against ωB97M-V": {"on_each_member's_sign": {"agree": 3, "disagree": 0}, "on_each_pair's_order": {"agree": 3, "disagree": 0}, "mean_difference": 5.0, "mean_absolute_difference_as_percent_of_the_mean_size": 10.3, "mean_absolute_difference_in_changes_between_members_as_percent_of_their_mean_size": 11.1}, "r²SCAN-D4 against ωB97M-V": {"on_each_member's_sign": {"agree": 3, "disagree": 0}, "on_each_pair's_order": {"agree": 3, "disagree": 0}, "mean_difference": -1.83, "mean_absolute_difference_as_percent_of_the_mean_size": 3.8, "mean_absolute_difference_in_changes_between_members_as_percent_of_their_mean_size": 13.2}, "LC-ωPBE-D3(BJ) against ωB97M-V": {"on_each_member's_sign": {"agree": 3, "disagree": 0}, "on_each_pair's_order": {"agree": 2, "disagree": 0, "too_close_to_tell": 1}, "mean_difference": 3.97, "mean_absolute_difference_as_percent_of_the_mean_size": 8.2, "mean_absolute_difference_in_changes_between_members_as_percent_of_their_mean_size": 31.7}, "ωB97M-V in C-PCM against ωB97M-V": {"on_each_member's_sign": {"agree": 3, "disagree": 0}, "on_each_pair's_order": {"agree": 3, "disagree": 0}, "mean_difference": -1.73, "mean_absolute_difference_as_percent_of_the_mean_size": 4.7, "mean_absolute_difference_in_changes_between_members_as_percent_of_their_mean_size": 21.2}}}, {"quantity": "the path's highest free energy above the separate reactants at 25 °C, in kJ/mol", "methods_and_checks": ["Each cluster is a free molecule, whose name gives the bond that breaks after a dash, or as atoms 1 and 2 of its SMILES, and one step's rate isn't a film's etch rate. The functionals' values are def2-TZVPD single points by PySCF 2.15.1, in SMD water unless another continuum is named, on B3LYP-D4's structures, which a learned potential proposed, and with B3LYP-D4's vibrations. Any CCSD(T) is Psi4 1.11's DLPNO, with MP2's correction to the basis limit and ωB97M-V's solvation. The separate reactants are the cluster alone, and the etchant with its waters, each at 1 mol/L but for water, which is pure. Every method's barrier is along the path whose top is the lowest found by ωB97M-V, though it may start from a minimum beside that path, and every method's highest free energy is on that same path, which needn't be the lowest by the other methods. These calculations missed their check against measurements. ωB97M-V's barriers are 13 kJ/mol (17%) off on average for molecules in water, and order 49 of 53 clearly different pairs rightly, but its differences are about as far off as the measured ones are large. Against films' etch rates it's 27 kJ/mol (30%) off for Si, Ge and their compounds, and 44 (54%) too low for metals' oxides. It orders only 24 of 35 clear pairs of films rightly, and wrongly makes nitride faster than silica in dilute HF, and Ge slower than Si in H₂O₂.", "Water's own path also runs in such a bath, so a barrier above water's doesn't mean that this etchant slows the step."], "members": [{"member": "Si(NHSiH₃)₂(OH)–NHSiH₃", "ωB97M-V": 49.9, "PBE0-D3(BJ)": 53.6, "r²SCAN-D4": 42.9, "LC-ωPBE-D3(BJ)": 55.6, "CCSD(T)": 53.4, "ωB97M-V in C-PCM": 48.0}, {"member": "Si(NHSiH₃)(OSiH₃)(OH)–NHSiH₃", "ωB97M-V": 39.2, "PBE0-D3(BJ)": 44.5, "r²SCAN-D4": 35.3, "LC-ωPBE-D3(BJ)": 47.0, "ωB97M-V in C-PCM": 35.3}, {"member": "Si(OSiH₃)₂(OH)–NHSiH₃", "ωB97M-V": 38.3, "PBE0-D3(BJ)": 42.1, "r²SCAN-D4": 32.2, "LC-ωPBE-D3(BJ)": 43.9, "ωB97M-V in C-PCM": 34.8}], "agreement": {"margin": 4.0, "all methods": {"on_each_member's_sign": {"agree": 3, "disagree": 0}, "on_each_pair's_order": {"agree": 2, "disagree": 0, "too_close_to_tell": 1}}, "PBE0-D3(BJ) against ωB97M-V": {"on_each_member's_sign": {"agree": 3, "disagree": 0}, "on_each_pair's_order": {"agree": 2, "disagree": 0, "too_close_to_tell": 1}, "mean_difference": 4.27, "mean_absolute_difference_as_percent_of_the_mean_size": 10.0, "mean_absolute_difference_in_changes_between_members_as_percent_of_their_mean_size": 13.8}, "r²SCAN-D4 against ωB97M-V": {"on_each_member's_sign": {"agree": 3, "disagree": 0}, "on_each_pair's_order": {"agree": 2, "disagree": 0, "too_close_to_tell": 1}, "mean_difference": -5.67, "mean_absolute_difference_as_percent_of_the_mean_size": 13.3, "mean_absolute_difference_in_changes_between_members_as_percent_of_their_mean_size": 26.7}, "LC-ωPBE-D3(BJ) against ωB97M-V": {"on_each_member's_sign": {"agree": 3, "disagree": 0}, "on_each_pair's_order": {"agree": 2, "disagree": 0, "too_close_to_tell": 1}, "mean_difference": 6.37, "mean_absolute_difference_as_percent_of_the_mean_size": 15.0, "mean_absolute_difference_in_changes_between_members_as_percent_of_their_mean_size": 19.0}, "ωB97M-V in C-PCM against ωB97M-V": {"on_each_member's_sign": {"agree": 3, "disagree": 0}, "on_each_pair's_order": {"agree": 2, "disagree": 0, "too_close_to_tell": 1}, "mean_difference": -3.1, "mean_absolute_difference_as_percent_of_the_mean_size": 7.3, "mean_absolute_difference_in_changes_between_members_as_percent_of_their_mean_size": 17.2}}}]}